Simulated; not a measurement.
{"formula": "Rb2Tl2PtO6", "space_group": "C2/m", "property": "Bader charges", "method": {"name": "r²SCAN, with Bader's analysis of the density", "program": "our DFT code", "known_error": "In our tests on over 100 crystals, our DFT code's and VASP's mean charges of an element differed by 0.01 e in the median, and by about 0.3 e at most, in perchlorates, where our DFT code's match a calculation with all the electrons."}, "notes": ["A Bader charge is not an oxidation state: in a salt it's usually smaller, and in an alloy it also counts how the atoms share the space.", "Our own script averages the atoms' charges, and gives any maximum of the density on a bond between two like atoms of a non-metal or metalloid to those atoms.", "The values leave out spin–orbit coupling.", "The remaining notes are on the crystal's structure and ground state.", "In our tests on compounds of Rh, Ir, Pd, Pt or Au with oxygen or a halogen, the gap in r²SCAN was typically 30 to 50% narrower than HSE06's, which may itself be too wide."], "structure": {"cell": {"a": 5.859, "b": 9.963, "c": 6.724, "beta": 107.17}, "sites": [["Rb", "4g", 0, 0.1701, 0], ["Tl", "4h", 0, 0.3349, 0.5], ["Pt", "2c", 0, 0, 0.5], ["O", "4i", 0.2352, 0, 0.3332], ["O", "8j", 0.204, 0.1483, 0.6684]], "relaxed_in": "r²SCAN", "starting_structure": "a guess, made by putting other elements into another crystal's structure, and relaxing or resizing it with learned potentials"}, "values": {"mean_charges_e": {"Rb": 0.86, "Tl": 1.45, "Pt": 1.63, "O": -1.04}, "mean_basin_volumes_Å3": {"Rb": 24.3, "Tl": 17.3, "Pt": 12.7, "O": 14.2}}, "ground_state": {"method": "r²SCAN", "program": "our DFT code", "energy_above_hull_meV_per_atom": 0, "magnetic_order": "none"}, "notes_on_the_results": {"notes": ["The basins leave out 3% of the cell, where the density is under 0.001 electrons per bohr³."]}, "run_times": {"this_property": ["Our DFT code, r²SCAN single point with Bader charges (11 atoms, 192 k-points): 20 s on 4 vCPUs (Intel Xeon)."]}}